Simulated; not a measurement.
{"formula": "Bi6HfO8(PO4)2", "space_group": "C2", "property": "Raman spectrum", "method": {"name": "harmonic modes at Γ, from force constants, Born charges and Raman tensors by perturbation theory in r²SCAN, with Placzek's formula for a powder's areas at 532 nm and 300 K, off resonance", "program": "The DFT code, with our own scripts for the modes, their symmetries and their areas", "known_error": "In our tests on 40 insulators, half of 110 measured Raman lines were met within 1.4%, and nine in ten within 7%; the line of largest area was the one that is measured strongest in 8 of 10 crystals (whose spectra we took from memory), and no efficiency was set against a measured one."}, "notes": ["Strongest means of largest area. Widths aren't calculated, and a narrow line may stand taller.", "Only a few kinds of bond are examined in naming a mode's motion, so it may also stretch others.", "The vibrations are calculated without spin–orbit coupling, which can shift them with such heavy atoms.", "Stability away from Γ wasn't calculated.", "The remaining notes are on the crystal's structure and ground state.", "With spin–orbit coupling a gap in r²SCAN is usually too narrow, so it needn't be nearer the real one than the gap without."], "caution": "Some of these results are doubtful; see the notes after them.", "values": {"lines_allowed_by_symmetry": 72, "strongest_line_cm-1": 105, "strongest_line_percent_of_area": 10, "strongest_line_efficiency_1e-9_per_cm_per_sr": 120, "total_efficiency_1e-9_per_cm_per_sr": 1200, "lines": [{"frequency_cm-1": 39, "symmetry": "A", "area_percent_of_strongest": null, "kinetic_energy_and_motion": "Bi 50%, Hf 21%, O 21%"}, {"frequency_cm-1": 49, "symmetry": "B", "area_percent_of_strongest": null, "kinetic_energy_and_motion": "Bi 51%, O 39%"}, {"frequency_cm-1": 59, "symmetry": "B", "area_percent_of_strongest": 11, "kinetic_energy_and_motion": "O 43%, Bi 33%, Hf 17%"}, {"frequency_cm-1": 61, "symmetry": "B", "area_percent_of_strongest": 6, "kinetic_energy_and_motion": "Bi 72%, O 26%"}, {"frequency_cm-1": 70, "symmetry": "B", "area_percent_of_strongest": 12, "kinetic_energy_and_motion": "Bi 76%"}, {"frequency_cm-1": 72, "symmetry": "A", "area_percent_of_strongest": 10, "kinetic_energy_and_motion": "Bi 90%"}, {"frequency_cm-1": 72, "symmetry": "A", "area_percent_of_strongest": 31, "kinetic_energy_and_motion": "Bi 85%"}, {"frequency_cm-1": 82, "symmetry": "A", "area_percent_of_strongest": 14, "kinetic_energy_and_motion": "Bi 90%"}, {"frequency_cm-1": 82, "symmetry": "B", "area_percent_of_strongest": 13, "kinetic_energy_and_motion": "Bi 69%, O 21%"}, {"frequency_cm-1": 85, "symmetry": "A", "area_percent_of_strongest": 48, "kinetic_energy_and_motion": "Bi 77%, O 18%"}, {"frequency_cm-1": 87, "symmetry": "B", "area_percent_of_strongest": 12, "kinetic_energy_and_motion": "Bi 69%, O 22%"}, {"frequency_cm-1": 95, "symmetry": "B", "area_percent_of_strongest": 3, "kinetic_energy_and_motion": "Bi 79%"}, {"frequency_cm-1": 104, "symmetry": "B", "area_percent_of_strongest": 17, "kinetic_energy_and_motion": "O 74%"}, {"frequency_cm-1": 105, "symmetry": "A", "area_percent_of_strongest": 100, "kinetic_energy_and_motion": "Bi 61%, O 30%"}, {"frequency_cm-1": 108, "symmetry": "B", "area_percent_of_strongest": 10, "kinetic_energy_and_motion": "Bi 46%, O 37%"}, {"frequency_cm-1": 117, "symmetry": "A", "area_percent_of_strongest": 38, "kinetic_energy_and_motion": "O 58%, Bi 23%, P 18%; shifts PO₄ groups"}, {"frequency_cm-1": 119, "symmetry": "A", "area_percent_of_strongest": 14, "kinetic_energy_and_motion": "O 60%, Bi 36%"}, {"frequency_cm-1": 130, "symmetry": "A", "area_percent_of_strongest": 25, "kinetic_energy_and_motion": "O 61%, Bi 28%"}, {"frequency_cm-1": 131, "symmetry": "B", "area_percent_of_strongest": 27, "kinetic_energy_and_motion": "O 67%, Bi 26%; turns PO₄ groups"}, {"frequency_cm-1": 137, "symmetry": "B", "area_percent_of_strongest": 12, "kinetic_energy_and_motion": "Bi 80%, O 19%"}, {"frequency_cm-1": 141, "symmetry": "A", "area_percent_of_strongest": 30, "kinetic_energy_and_motion": "Bi 73%, O 25%"}, {"frequency_cm-1": 151, "symmetry": "A", "area_percent_of_strongest": 8, "kinetic_energy_and_motion": "Bi 60%, O 38%"}, {"frequency_cm-1": 156, "symmetry": "B", "area_percent_of_strongest": 5, "kinetic_energy_and_motion": "Bi 84%"}, {"frequency_cm-1": 172, "symmetry": "A", "area_percent_of_strongest": 59, "kinetic_energy_and_motion": "Bi 86%"}, {"frequency_cm-1": 174, "symmetry": "A", "area_percent_of_strongest": 3, "kinetic_energy_and_motion": "O 73%, Bi 26%; turns PO₄ groups"}, {"frequency_cm-1": 174, "symmetry": "B", "area_percent_of_strongest": 3, "kinetic_energy_and_motion": "O 67%"}, {"frequency_cm-1": 198, "symmetry": "A", "area_percent_of_strongest": 32, "kinetic_energy_and_motion": "O 62%, Hf 30%"}, {"frequency_cm-1": 199, "symmetry": "B", "area_percent_of_strongest": 16, "kinetic_energy_and_motion": "O 62%, Hf 23%"}, {"frequency_cm-1": 220, "symmetry": "A", "area_percent_of_strongest": 77, "kinetic_energy_and_motion": "O 74%"}, {"frequency_cm-1": 225, "symmetry": "B", "area_percent_of_strongest": 15, "kinetic_energy_and_motion": "O 57%, Hf 33%"}, {"frequency_cm-1": 236, "symmetry": "A", "area_percent_of_strongest": 23, "kinetic_energy_and_motion": "O 69%, P 21%; shifts PO₄ groups"}, {"frequency_cm-1": 237, "symmetry": "B", "area_percent_of_strongest": 7, "kinetic_energy_and_motion": "O 71%"}, {"frequency_cm-1": 250, "symmetry": "B", "area_percent_of_strongest": 3, "kinetic_energy_and_motion": "O 89%"}, {"frequency_cm-1": 271, "symmetry": "B", "area_percent_of_strongest": 31, "kinetic_energy_and_motion": "O 91%"}, {"frequency_cm-1": 280, "symmetry": "A", "area_percent_of_strongest": 37, "kinetic_energy_and_motion": "O 94%"}, {"frequency_cm-1": 284, "symmetry": "B", "area_percent_of_strongest": 4, "kinetic_energy_and_motion": "O 93%"}, {"frequency_cm-1": 290, "symmetry": "A", "area_percent_of_strongest": 27, "kinetic_energy_and_motion": "O 96%"}, {"frequency_cm-1": 304, "symmetry": "A", "area_percent_of_strongest": 38, "kinetic_energy_and_motion": "O 91%"}, {"frequency_cm-1": 336, "symmetry": "B", "area_percent_of_strongest": 7, "kinetic_energy_and_motion": "O 97%"}, {"frequency_cm-1": 351, "symmetry": "B", "area_percent_of_strongest": 6, "kinetic_energy_and_motion": "O 97%"}, {"frequency_cm-1": 365, "symmetry": "A", "area_percent_of_strongest": 7, "kinetic_energy_and_motion": "O 98%"}, {"frequency_cm-1": 372, "symmetry": "B", "area_percent_of_strongest": 2, "kinetic_energy_and_motion": "O 98%; bends PO₄ groups"}, {"frequency_cm-1": 383, "symmetry": "A", "area_percent_of_strongest": 8, "kinetic_energy_and_motion": "O 99%"}, {"frequency_cm-1": 396, "symmetry": "B", "area_percent_of_strongest": 4, "kinetic_energy_and_motion": "O 99%"}, {"frequency_cm-1": 397, "symmetry": "A", "area_percent_of_strongest": 4, "kinetic_energy_and_motion": "O 99%; bends PO₄ groups"}, {"frequency_cm-1": 410, "symmetry": "A", "area_percent_of_strongest": 2, "kinetic_energy_and_motion": "O 100%; bends PO₄ groups"}, {"frequency_cm-1": 419, "symmetry": "B", "area_percent_of_strongest": 2, "kinetic_energy_and_motion": "O 98%"}, {"frequency_cm-1": 428, "symmetry": "B", "area_percent_of_strongest": 8, "kinetic_energy_and_motion": "O 99%"}, {"frequency_cm-1": 439, "symmetry": "B", "area_percent_of_strongest": 3, "kinetic_energy_and_motion": "O 93%"}, {"frequency_cm-1": 457, "symmetry": "A", "area_percent_of_strongest": 2, "kinetic_energy_and_motion": "O 99%"}, {"frequency_cm-1": 469, "symmetry": "B", "area_percent_of_strongest": "<1", "kinetic_energy_and_motion": "O 95%"}, {"frequency_cm-1": 480, "symmetry": "A", "area_percent_of_strongest": 7, "kinetic_energy_and_motion": "O 99%"}, {"frequency_cm-1": 513, "symmetry": "A", "area_percent_of_strongest": 6, "kinetic_energy_and_motion": "O 86%"}, {"frequency_cm-1": 521, "symmetry": "B", "area_percent_of_strongest": 1, "kinetic_energy_and_motion": "O 85%"}, {"frequency_cm-1": 527, "symmetry": "A", "area_percent_of_strongest": 6, "kinetic_energy_and_motion": "O 88%"}, {"frequency_cm-1": 530, "symmetry": "B", "area_percent_of_strongest": 2, "kinetic_energy_and_motion": "O 77%, P 22%; bends PO₄ groups"}, {"frequency_cm-1": 553, "symmetry": "B", "area_percent_of_strongest": "<1", "kinetic_energy_and_motion": "O 88%"}, {"frequency_cm-1": 555, "symmetry": "A", "area_percent_of_strongest": 3, "kinetic_energy_and_motion": "O 79%, P 20%; bends PO₄ groups"}, {"frequency_cm-1": 564, "symmetry": "B", "area_percent_of_strongest": 2, "kinetic_energy_and_motion": "O 91%"}, {"frequency_cm-1": 565, "symmetry": "A", "area_percent_of_strongest": 3, "kinetic_energy_and_motion": "O 90%"}, {"frequency_cm-1": 582, "symmetry": "A", "area_percent_of_strongest": "<1", "kinetic_energy_and_motion": "O 57%, P 41%; bends PO₄ groups"}, {"frequency_cm-1": 582, "symmetry": "B", "area_percent_of_strongest": "<1", "kinetic_energy_and_motion": "O 59%, P 41%; bends PO₄ groups"}, {"frequency_cm-1": 602, "symmetry": "B", "area_percent_of_strongest": 4, "kinetic_energy_and_motion": "O 96%"}, {"frequency_cm-1": 664, "symmetry": "A", "area_percent_of_strongest": 8, "kinetic_energy_and_motion": "O 97%; stretches Hf–O"}, {"frequency_cm-1": 896, "symmetry": "A", "area_percent_of_strongest": 3, "kinetic_energy_and_motion": "O 66%, P 34%; stretches P–O antisymmetrically"}, {"frequency_cm-1": 904, "symmetry": "B", "area_percent_of_strongest": 11, "kinetic_energy_and_motion": "O 69%, P 31%; stretches P–O antisymmetrically"}, {"frequency_cm-1": 950, "symmetry": "B", "area_percent_of_strongest": 1, "kinetic_energy_and_motion": "O 86%; stretches P–O"}, {"frequency_cm-1": 977, "symmetry": "A", "area_percent_of_strongest": 45, "kinetic_energy_and_motion": "O 92%; stretches P–O"}, {"frequency_cm-1": 984, "symmetry": "B", "area_percent_of_strongest": "<1", "kinetic_energy_and_motion": "O 72%, P 28%; stretches P–O"}, {"frequency_cm-1": 1030, "symmetry": "A", "area_percent_of_strongest": 9, "kinetic_energy_and_motion": "O 69%, P 31%; stretches P–O antisymmetrically"}, {"frequency_cm-1": 1114, "symmetry": "A", "area_percent_of_strongest": 28, "kinetic_energy_and_motion": "O 56%, P 44%; stretches P–O antisymmetrically"}, {"frequency_cm-1": 1118, "symmetry": "B", "area_percent_of_strongest": "<1", "kinetic_energy_and_motion": "O 56%, P 43%; stretches P–O antisymmetrically"}], "optical_modes_by_where_symmetry_allows_them": {"Raman and infrared": "35A + 37B"}, "mean_electronic_permittivity": 4.63}, "structure": {"cell": {"a": 15.581, "b": 5.458, "c": 11.429, "beta": 132.78}, "sites": [["Bi", "4c", 0.0089, 0, 0.3503], ["Bi", "4c", 0.1654, 0.4974, 0.6786], ["Bi", "4c", 0.1799, 0.5556, 0.0174], ["Hf", "2a", 0, 0.9827, 0], ["P", "4c", 0.1326, 0.4794, 0.2774], ["O", "2b", 0, 0.2493, 0.5], ["O", "2b", 0, 0.7638, 0.5], ["O", "4c", 0.0507, 0.6972, 0.166], ["O", "4c", 0.0683, 0.2427, 0.172], ["O", "4c", 0.1383, 0.4644, 0.4144], ["O", "4c", 0.1465, 0.7367, 0.8189], ["O", "4c", 0.1474, 0.2304, 0.8142], ["O", "4c", 0.1529, 0.9294, 0.058], ["O", "4c", 0.2486, 0.5017, 0.318]], "relaxed_in": "r²SCAN", "starting_structure": "a guess, made by putting other elements into another crystal's structure, and relaxing or resizing it with learned potentials"}, "ground_state": {"method": "r²SCAN", "program": "dft", "energy_above_hull_meV_per_atom": 0, "magnetic_order": "none"}, "notes_on_the_results": {"notes": ["Its lines under 50 cm⁻¹ aren't counted among the strongest, in the shares or in the efficiencies. They lie close to the laser's own line, and their areas go nearly as the inverse square of an unsure frequency. As calculated, and in percent of the strongest line above 50 cm⁻¹, those areas are 24 at 39 and 12 at 49 cm⁻¹.", "The line at 220 cm⁻¹ is 77% as strong as the strongest, so the calculation's error could make them change places.", "In the vibration at 105 cm⁻¹, with the largest move of an atom taken as 0.1 Å, the first-order changes of length include −0.03 to +0.03 Å for Bi–O (2.19 to 2.40 Å long, and changing most at 2.34).", "For the three strongest lines above 50 cm⁻¹, the sites with at least 15% of the kinetic energy are: Bi3 (30%), Bi2 (15%) and Bi1 (15%) in the A line at 105 cm⁻¹; O6 (32%) in the A line at 220 cm⁻¹; Bi1 (49%) and Bi2 (33%) in the A line at 172 cm⁻¹. An element's sites are numbered in the structure's order.", "Polar modes are given at their transverse frequencies, with only the Raman area that is scattered within about 15 cm⁻¹ of those. Their longitudinal and oblique waves scatter at other frequencies, up to 1165 cm⁻¹, and are left out of the lines, the total and the shares.", "The remaining notes are on the crystal's structure and ground state.", "Without spin–orbit coupling, a wide gap in r²SCAN of an oxide of Bi is typically within about 10% of the measured edge of absorption."]}, "run_times": {"this_property": ["r²SCAN DFPT Γ-point phonons, permittivity and Born charges with their ground state (25 atoms, 24 k-points, further k-points of its own for the field's response): 1.8 min on 16 vCPUs (AMD EPYC).", "r²SCAN DFPT Γ-point phonons with their ground state (25 atoms, 120 k-points): 4.3 min on 16 vCPUs (AMD EPYC).", "r²SCAN DFPT Raman tensors and χ⁽²⁾ with their ground state (25 atoms, 18 k-points, 75-point k-mesh for the density and further k-points of its own for the field's response): 3.3 min on 16 vCPUs (Intel Xeon).", "Together these used 2.5 vCPU-hours."]}}